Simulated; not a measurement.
{"formula": "Y6Al2CN", "space_group": "Fm-3m", "property": "Bader charges", "method": {"name": "r²SCAN, with Bader's analysis of the density", "program": "our DFT code", "known_error": "In our tests on over 100 crystals, our DFT code's and VASP's mean charges of an element differed by 0.01 e in the median, and by about 0.3 e at most, in perchlorates, where our DFT code's match a calculation with all the electrons."}, "notes": ["A Bader charge is not an oxidation state: in a salt it's usually smaller, and in an alloy it also counts how the atoms share the space.", "Our own script averages the atoms' charges, and gives any maximum of the density on a bond between two like atoms of a non-metal or metalloid to those atoms.", "Electrons between the atoms, as in an electride, count as an atom's unless the density has a maximum there."], "values": {"mean_charges_e": {"Y": 1.53, "Al": -2.35, "C": -2.42, "N": -2.07}, "mean_basin_volumes_Å3": {"Y": 17.4, "Al": 42.8, "C": 18.9, "N": 16.0}}, "structure": {"cell": {"a": 9.654}, "sites": [["Y", "24e", 0.2507, 0, 0], ["Al", "8c", 0.25, 0.25, 0.25], ["C", "4a", 0, 0, 0], ["N", "4b", 0.5, 0.5, 0.5]], "relaxed_in": "r²SCAN", "starting_structure": "a guess, made by putting other elements into another crystal's structure, and relaxing or resizing it with learned potentials"}, "ground_state": {"method": "r²SCAN", "program": "our DFT code", "energy_above_hull_meV_per_atom": 0, "magnetic_order": "none"}, "run_times": {"this_property": ["Our DFT code, r²SCAN single point with Bader charges (10 atoms, 432 k-points): 13 s on 4 vCPUs (AMD EPYC)."]}}